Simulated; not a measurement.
{"series": "Pairs of Ga on a site of Si with a defect on a site of Si in silicon, at the charge -1", "what_changes": "the partner", "about": "These values are gathered from the members' own records, and the series may have further members that aren't given here. A pair of members is compared in the methods that have both. The methods disagree on it if two put it in opposite orders, each by more than any stated margin, and it's otherwise too close to tell if one is within that margin. Signs are counted likewise. A percentage is null where the mean size is within the margin. Agreement between methods doesn't show that they're right.", "quantities": [{"quantity": "the relaxation volume with the Fermi level tied to the valence band's edge, in Å³", "methods_and_checks": ["Plane-wave PAW DFT, from supercells' stresses, with each method on its own lattice. Against measurements, and as a share of their mean size, HSE06 missed the volumes of 12 dopants in Si, Ge, GaAs and diamond by 20% on average, the pressure shifts of 16 levels in Si, Ge, GaAs and InP by 19%, and the traceless dipoles of 6 defects in Si and diamond by 26%, with every clear sign right. Most of those levels' shifts are largely the band's own. No other host was checked, and so no oxide or nitride."], "members": [{"member": "Al on a site of Si", "HSE06": 9.1, "DD-r²SCAN": 8.6, "r²SCAN": 8.4}, {"member": "Au on a site of Si", "HSE06": 6.9, "DD-r²SCAN": 6.1, "r²SCAN": 6.0}, {"member": "B on a site of Si", "HSE06": -12.8, "DD-r²SCAN": -13.1, "r²SCAN": -13.7, "HSEsol": -13.4}, {"member": "C on a site of Si", "HSE06": -21.6, "DD-r²SCAN": -21.6, "r²SCAN": -21.7}, {"member": "Ga on a site of Si", "HSE06": 7.5, "DD-r²SCAN": 6.4, "r²SCAN": 6.2}, {"member": "In on a site of Si", "HSE06": 15.0, "DD-r²SCAN": 14.3, "r²SCAN": 14.2}, {"member": "Pt on a site of Si", "HSE06": 1.4, "DD-r²SCAN": 1.1, "r²SCAN": 1.2}, {"member": "Sn on a site of Si", "note": "In the search this pair lay above its separated parts at every Fermi level, so it isn't bound, and would last only while they can't move.", "HSE06": 14.5, "DD-r²SCAN": 14.0, "r²SCAN": 14.1}, {"member": "Zn on a site of Si", "HSE06": 8.3, "DD-r²SCAN": 7.0, "r²SCAN": 6.4}, {"member": "a vacancy of Si", "HSE06": -8.2, "DD-r²SCAN": -7.6, "r²SCAN": -7.9}], "agreement": {"margin": 0.7, "all methods": {"on_each_member's_sign": {"agree": 10, "disagree": 0}, "on_each_pair's_order": {"agree": 41, "disagree": 0, "too_close_to_tell": 4}}, "DD-r²SCAN against HSE06": {"on_each_member's_sign": {"agree": 10, "disagree": 0}, "on_each_pair's_order": {"agree": 42, "disagree": 0, "too_close_to_tell": 3}, "mean_difference": -0.49, "mean_absolute_difference_as_percent_of_the_mean_size": 5.8, "mean_absolute_difference_in_changes_between_members_as_percent_of_their_mean_size": 4.5}, "r²SCAN against HSE06": {"on_each_member's_sign": {"agree": 10, "disagree": 0}, "on_each_pair's_order": {"agree": 41, "disagree": 0, "too_close_to_tell": 4}, "mean_difference": -0.69, "mean_absolute_difference_as_percent_of_the_mean_size": 7.1, "mean_absolute_difference_in_changes_between_members_as_percent_of_their_mean_size": 5.3}}}]}